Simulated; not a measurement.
{"property": "local vibrational modes of a defect", "host": "4H-SiC", "formula": "SiC", "defect": "B on a site of C paired with an interstitial F", "symbol": "B_C–F_i", "charge": "+1", "space_group_of_the_host": "P6_3mc", "series": ["Local modes of B on a site of C paired with another defect, in 4H-SiC", "Local modes of B_C–F_i in 4H-SiC, by charge", "Local modes of B_C–F_i(+1) across hosts"], "method": "Every value is calculated by DFT, and not measured, in the plane-wave PAW program VASP 6.6.1, and is in the meta-GGA r²SCAN unless it's under another method's name. The cell has 96 sites, on the lattice of r²SCAN in our DFT code, with one mean-value k-point, a cutoff of 500 eV and the PAW files B_GW, C_GW_new, F_GW_new and Si. Its charge has a uniform background, and its forces no correction for that. Each run began with a rough one in PBEsol, from neutral atoms, whose mismatch in charge can set off a BRMIX warning there. The form and spin that it starts from were the lowest at this charge in HSE06, in a search of many sites, shapes and spins in our DFT code, on an earlier build, in which this charge is stable for some Fermi levels. That leaves out states whose carrier spreads into the host's bands. Such a search misses a lower form in about 4% of cases. r²SCAN relaxed that start, and moved each light atom (F#2 and B#1) by ±0.02 Å along three axes. The other force constants began as the perfect supercell's in r²SCAN, with guessed springs for new bonds. Those that a local mode needs were then calculated, by further moves along it, until at least 95% of it lay along calculated moves. That analysis is by our own code. To compare methods, the screened hybrid HSE06 and the GGAs PBEsol and RPBE were each set to relax the defect in that cell, and to move it there along the highest of those modes, up to three (only the highest of a degenerate set), allowing for a small change in their shape. All keep that one lattice. Each method's own would change its values. There is no dispersion term, spin–orbit coupling, temperature or zero-point expansion of the lattice.", "lab_check": "For modes of heavier atoms, r²SCAN passed a check against 45 measured lines in semiconductors, with none in an oxide. It found no mode for one. Its harmonic values of the rest were 2.0% off on average and 9% at worst, and its changes between defects in one host were 8% off, with the right sign in 269 of the 270 that were over 3%. HSE06 was about 2% off, and PBEsol and RPBE 3 to 4% too low. Over both H and heavier atoms, 45 isotope shifts were 4.6% off. Most of the measured lines were read in abstracts, reviews and tables, and no mode in a gap of the host's bands was among them.", "known_error": "In 95 defects in oxides, nitrides and other crystals with wide gaps, a cell of about twice this size changed local modes by 0.5% on average and 2.6% at most, but for one that relaxed otherwise. A 2×2×2 k-mesh changed those of about 120 defects by 0.2% on average and 3% at most. Harder PAW files at 950 eV changed 115 defects' modes by 0.5% on average and 7% at most. Moving every atom changed three defects' by at most 0.2%. A mode near a band's edge can count as local in one cell and not in another, and one can be missed if it's weakly localised, above all in a gap, or if it lies mostly on a displaced neighbour. Under 1,000 cm⁻¹ HSE06's values, which come from its forces, are now and then rough. ", "definitions": "A local mode here lies outside the perfect crystal's phonon bands (over 1% above their top, or in a gap and 2.5% clear of them), and has at least 30% of its kinetic energy on the light atoms and their neighbours. The defect's other atoms may have modes of their own, which are given apart, and only where they were calculated and lie over 2% above the bands. The point group is that of the atoms within about 3 Å of the defect, to 0.05 Å. Modes that it makes degenerate are given as one, at their mean, since the cell's shape and its k-points can split them, and can lower the point group too. Wavenumbers are harmonic unless they're called anharmonic, and are for each element's commonest isotope. Whether a mode shows in infrared absorption or Raman scattering isn't calculated. A light atom's force constants and own wavenumbers are with every other atom held, along its three principal axes, and aren't lines of a spectrum. Its quartiles are those of the wavenumbers among which its kinetic energy along that axis is shared once all atoms move. Inside the host's bands these are rough, since they rest mostly on the perfect crystal's force constants, and are no sharp lines. A small v is a vacancy.", "structure_in_r²SCAN": {"shape": "One B lies 0.41 Å from a 4-fold site of C, with 1 F at 1.44 Å and 3 Si at 1.91 to 2.06 Å. One F lies between the sites, with 1 B at 1.44 Å and 1 Si at 1.67 Å. Those two atoms are 1.44 Å apart.", "point_group": "Cs", "atoms_Å": {"B#1": "0.000 0.000 0.000", "F#2": "-0.008 0.522 -1.338", "Si#3": "-0.007 0.090 -2.952", "Si#4": "1.661 -0.879 0.335", "Si#5": "-1.679 -0.864 0.344", "Si#6": "-0.019 2.018 0.406"}, "largest_force_left_eV/Å": 0.006}, "electrons_in_r²SCAN": {"net_spin_μB": 1, "moments_in_the_atoms'_spheres_μB": {"B#1": 0.21, "Si#6": 0.08}, "least_gap_within_one_spin_at_the_k_point_eV": 0.81, "energies_of_other_net_spins_above_it_unrelaxed_eV": {"3 μB": 2.94}}, "top_of_the_host's_phonon_bands_in_r²SCAN": "956 cm⁻¹, from the force constants of a perfect cell of 160 sites. Those lack the long-range field of the longest longitudinal optical waves, which may lie higher, or in a gap. Without that field a gap among the optical bands can also close, and a mode in it then isn't listed.", "local_modes": [{"r²SCAN_wavenumber_cm⁻¹": 1009, "degeneracy": 1, "lies": "6% above the host's phonon bands, but so near them that the longest longitudinal optical waves, which the cell lacks, may reach it", "motion": "It mainly stretches F#2–B#1.", "shares_of_its_kinetic_energy": {"B#1": 0.43, "F#2": 0.37}, "moves_for_a_longest_of_1": {"B#1": "0.11 -0.57 0.82", "F#2": "0.00 0.14 -0.69", "Si#4": "-0.10 0.04 0.02", "Si#5": "0.05 0.03 0.03", "Si#6": "0.00 0.05 0.08"}, "changes_of_bonds_with_those_moves": {"B#1–F#2": 1.66, "F#2–Si#3": -0.65, "B#1–Si#4": -0.6, "B#1–Si#5": -0.36, "B#1–Si#6": 0.46}, "direction_of_B#1's_move": "35° from the c axis", "isotopes_in_r²SCAN": [{"change": "¹⁰B in place of ¹¹B at B#1", "wavenumber_cm⁻¹": 1032, "shift_cm⁻¹": 22.9}], "by_method_cm⁻¹": {"r²SCAN": 1009, "HSE06": 1035, "PBEsol": 1001, "RPBE": 987}, "methods'_range_as_%_of_their_mean": 4.8}, {"r²SCAN_wavenumber_cm⁻¹": 667, "degeneracy": 1, "lies": "in the gap between the host's phonon bands, from 627 to 740 cm⁻¹", "shares_of_its_kinetic_energy": {"F#2": 0.27, "B#1": 0.17, "Si#5": 0.12, "Si#3": 0.1, "Si#4": 0.06}, "moves_for_a_longest_of_1": {"B#1": "-0.19 -0.90 0.39", "F#2": "-0.02 0.02 0.97", "Si#3": "0.01 -0.11 -0.48", "Si#4": "-0.28 0.15 -0.17", "Si#5": "0.40 0.31 -0.19", "Si#6": "-0.08 0.02 0.05"}, "changes_of_bonds_with_those_moves": {"B#1–F#2": -0.21, "F#2–Si#3": 1.44, "B#1–Si#4": -0.66, "B#1–Si#5": -1.17, "B#1–Si#6": 0.83}, "direction_of_F#2's_move": "2° from the c axis", "isotopes_in_r²SCAN": [{"change": "¹⁰B in place of ¹¹B at B#1", "wavenumber_cm⁻¹": 673, "shift_cm⁻¹": 5.3}], "by_method_cm⁻¹": {"r²SCAN": 667, "HSE06": 674, "PBEsol": 645, "RPBE": 651}, "methods'_range_as_%_of_their_mean": 4.4}], "light_atoms_in_r²SCAN": [{"atom": "F#2", "neighbours_Å": {"B#1": 1.437, "Si#3": 1.67}, "angle_between_them_°": 144, "principal_axes": [{"axis": "0.00 -0.12 0.99", "force_constant_eV/Å²": 41.3, "own_wavenumber_cm⁻¹": 769, "quartiles_cm⁻¹": [600, 670, 1010]}, {"axis": "-0.05 0.99 0.12", "force_constant_eV/Å²": 5.02, "own_wavenumber_cm⁻¹": 268, "quartiles_cm⁻¹": [150, 150, 270]}, {"axis": "1.00 0.05 0.01", "force_constant_eV/Å²": 2.93, "own_wavenumber_cm⁻¹": 205, "quartiles_cm⁻¹": [110, 110, 110]}]}, {"atom": "B#1", "neighbours_Å": {"F#2": 1.437, "Si#4": 1.909, "Si#5": 1.919, "Si#6": 2.059}, "principal_axes": [{"axis": "0.46 -0.57 0.68", "force_constant_eV/Å²": 27.7, "own_wavenumber_cm⁻¹": 827, "quartiles_cm⁻¹": [670, 890, 1010]}, {"axis": "0.88 0.19 -0.43", "force_constant_eV/Å²": 24.7, "own_wavenumber_cm⁻¹": 782, "quartiles_cm⁻¹": [670, 860, 900]}, {"axis": "-0.12 -0.80 -0.59", "force_constant_eV/Å²": 12.0, "own_wavenumber_cm⁻¹": 545, "quartiles_cm⁻¹": [430, 590, 610]}]}], "bonds_by_method_Å": {"B#1–F#2": {"r²SCAN": 1.437, "HSE06": 1.425, "PBEsol": 1.438, "RPBE": 1.448}}, "host_crystal": {"primitive_cell_Å": ["3.0779 0.0000 0.0000", "-1.5390 2.6655 0.0000", "0.0000 0.0000 10.0772"], "supercell_matrices": {"96 sites": [[4, 2, 0], [-2, 2, 0], [1, 2, 1]]}}, "run_times": ["r²SCAN relaxation, force constants and local modes, in VASP, in the small cell (97 atoms): 3,753 s on 16 vCPUs (AMD EPYC).", "HSE06 relaxation and displacements, in VASP, in the small cell (97 atoms): 3,133 s on 32 vCPUs (AMD EPYC).", "PBEsol relaxation and displacements, in VASP, in the small cell (97 atoms): 420 s on 16 vCPUs (AMD EPYC).", "RPBE relaxation and displacements, in VASP, in the small cell (97 atoms): 376 s on 16 vCPUs (AMD EPYC).", "r²SCAN single point at another spin, in VASP, in the small cell (97 atoms): 141 s on 16 vCPUs (AMD EPYC)."]}